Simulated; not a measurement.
{"property": "nucleation of a metal on a surface: a small cluster, flat against heaped", "metal": "Sn", "atoms": 5, "substrate": "bare TiC(100)", "series": ["Sn clusters on bare TiC(100), by the number of atoms", "Clusters of 5 atoms on bare TiC(100), by the metal", "Clusters of 5 Sn atoms, by the substrate"], "slab": "The slab was cut from the bulk crystal, with 4 atomic layers. The lowest 2 are held at the bulk's places. Its cell has 104 atoms. ", "method": "Plane-wave PAW DFT, with a dipole correction, a 3×3 k-mesh and 0.15 eV of Gaussian smearing, from which the energies are extrapolated to none. r²SCAN+rVV10 (cutoff 450 eV) chose the structures. RPBE (420 eV) and PBEsol (420 eV) relaxed those again wherever they give a value, with no wider search. All are on r²SCAN+rVV10's lattice. In the DFT code each final energy had a search for lower electronic states with collinear spins, which doesn't try every magnetic order. There is no spin–orbit, zero-point or thermal term, and no vibrations were calculated. The free atom is in each method's lowest state, which needn't be the real atom's.", "search": "The learned potentials PET-MAD-S v1.6.0 and PET-OMat-S v1.0.0 (with D3) and a third one relaxed 470 random, grown and altered starts, and any that split or came within 4.3 Å of its periodic image was dropped. r²SCAN+rVV10 at 450 eV on a 2×2 k-mesh shifted off Γ began to relax 14 of their low structures, and went on with 2, of which 2 had the full settings. A potential also chose some of the relaxations' steps, but every structure here ends on DFT's own forces (at most 0.06 eV/Å, or 0.08 in the other relaxed methods).", "definitions": "A cluster is heaped if an atom sits on top of others, or stands over 1.2 Å above one and clearly further from the slab, so an upright one counts. Any other is called flat, and can be tilted, puckered or even three-dimensional. Either may be a saddle. One under which a bond of the slab has parted counts apart, as reacted. Reactions, alloying and defects weren't searched for. But for their difference, the energies are of the lower of flat and heaped, and a positive binding is a gain.", "known_errors": "This method missed our own marks against measurements. In r²SCAN+rVV10, dimers' binding on metals had a median error of 47% (0.09 eV; always guessing the measured median gives 34%), too strong in 6 of 14, with the right sign in 10 of 11 changes over 0.1 eV. Lone atoms' binding, nearly all on metals, had a median error of 26% (0.53 eV; always guessing the measured median gives 15%), too strong in 21 of 26, with the right sign in 48 of 62 changes over 0.1 eV. Whether the flat cluster of six is the lower gave the observed wetting in 50 of 59 pairs, and wrongly said 'wets' in 9 and 'does not wet' in 0, while guessing that metals alone are wetted gets 50. No nitride, silica or passivated face was among these. A search of twice the effort from another seed, on 25 random pairs of this sort, ended over 0.1 eV lower for 8 of 129 structures and as much higher for 1 (by at most 1.2 eV, or 11% of that one's binding against free atoms). It found 6 forms that the first hadn't, and missed 3. With a denser mesh (and a metal one layer thicker) or a wider sheet, the binding per atom of 12 clusters of four against free atoms moved by at most 0.09 eV (2%). Heaped less flat moved by at most 0.11 eV (10% of its mean size), but for one case whose new search missed the lowest heap, by 2.0 eV.", "doubts": ["Some of these results are doubtful; see the notes after them."], "energies_eV": {"heaped less flat, for the whole cluster (positive if flat is lower)": {"r²SCAN+rVV10": 1.25, "RPBE": 0.94, "PBEsol": 1.19}, "binding per atom, against lone adatoms": {"r²SCAN+rVV10": 0.97, "RPBE": 0.86, "PBEsol": 0.94}, "binding of the last atom, against a lone adatom": {"r²SCAN+rVV10": 0.84, "RPBE": 0.77, "PBEsol": 0.84}, "binding per atom, against free atoms": {"r²SCAN+rVV10": 3.84, "RPBE": 3.02, "PBEsol": 3.99}, "binding against two clusters, of 3 and 2 atoms": {"r²SCAN+rVV10": 0.95, "RPBE": 0.83, "PBEsol": 0.98}}, "agreement_on_the_sign": {"heaped less flat, for the whole cluster (positive if flat is lower)": "all 3 methods agree", "binding per atom, against lone adatoms": "all 3 methods agree"}, "structures_in_r²SCAN+rVV10": {"surface_cell_ang": [[11.02, 0.0], [0.0, 11.02]], "flat": {"shape": "planar", "raised_atoms": 0, "distances_between_neighbours_ang": [2.97, 3.08, 3.09, 3.11, 3.16], "each_atom's_nearest_in_the_slab_ang": ["C 2.25", "C 2.23", "C 2.25", "C 2.25", "C 2.22"], "heights_over_the_clean_slab's_highest_atom_but_H_ang": [2.25, 2.19, 2.23, 2.27, 2.24], "largest_move_of_a_slab_atom_but_H_ang": 0.05, "bader_charge_e": 1.04, "atoms'_Hirshfeld_moments_muB": [0.0, 0.0, 0.0, 0.0, 0.0], "moment_of_the_cell_muB": 0.0, "work_function_eV": 4.33, "binding_within_the_cluster_lifted_off_and_frozen_eV": 9.11, "binding_of_that_frozen_cluster_to_the_slab_eV": 10.07, "distance_to_its_periodic_image_ang": 6.0, "atoms_from_its_middle_ang": ["Sn -1.53 -1.21 0.02", "Sn 0.17 1.46 -0.05", "Sn 1.01 -2.94 -0.01", "Sn 2.69 -0.35 0.04", "Sn -2.34 3.04 0.00"], "nearest_slab_atoms_ang": ["C -2.38 3.05 -2.22", "C 0.18 1.37 -2.28", "C -1.54 -1.19 -2.23", "C 2.73 -0.33 -2.21", "C 1.03 -2.90 -2.26", "Ti -0.22 3.51 -2.33", "Ti 1.46 -5.02 -2.34", "Ti 2.32 1.81 -2.34", "Ti -1.97 0.92 -2.33", "Ti -1.11 -3.35 -2.34", "Ti 0.60 -0.77 -2.33", "Ti -3.67 -1.62 -2.33", "Ti -2.80 5.19 -2.34", "Ti 3.18 -2.49 -2.34", "Ti -4.52 2.63 -2.33", "Ti 4.86 0.09 -2.33"]}, "heaped": {"shape": "three-dimensional", "raised_atoms": 1, "distances_between_neighbours_ang": [2.95, 2.95, 2.95, 2.96, 3.5, 3.5, 3.51, 3.51], "each_atom's_nearest_in_the_slab_ang": ["C 2.24", "C 2.24", "C 2.24", "C 2.24", "Ti 3.85"], "heights_over_the_clean_slab's_highest_atom_but_H_ang": [2.23, 2.23, 2.23, 2.23, 3.84], "largest_move_of_a_slab_atom_but_H_ang": 0.09, "bader_charge_e": 0.81, "atoms'_Hirshfeld_moments_muB": [0.0, 0.0, 0.0, 0.0, 0.0], "moment_of_the_cell_muB": 0.0, "work_function_eV": 4.28, "binding_within_the_cluster_lifted_off_and_frozen_eV": 10.35, "binding_of_that_frozen_cluster_to_the_slab_eV": 7.58, "distance_to_its_periodic_image_ang": 6.2, "atoms_from_its_middle_ang": ["Sn -2.43 -0.48 -0.32", "Sn -0.49 2.43 -0.32", "Sn 0.48 -2.43 -0.32", "Sn 2.43 0.49 -0.32", "Sn 0.00 0.00 1.29"], "nearest_slab_atoms_ang": ["C 2.12 0.43 -2.54", "C 0.42 -2.12 -2.54", "C -0.43 2.12 -2.54", "C -2.13 -0.42 -2.54", "Ti 4.27 0.86 -2.65", "Ti 0.86 -4.27 -2.65", "Ti -0.86 4.27 -2.65", "Ti -4.27 -0.86 -2.65", "Ti -2.59 1.73 -2.67", "Ti -1.73 -2.59 -2.67", "Ti 1.73 2.59 -2.67", "Ti 2.59 -1.73 -2.67", "Ti 0.00 0.00 -2.56"]}}, "lone_adatom": {"binding_against_the_free_atom_eV": {"r²SCAN+rVV10": 2.86, "RPBE": 2.16, "PBEsol": 3.05}, "in_r²SCAN+rVV10": {"each_atom's_nearest_in_the_slab_ang": ["C 2.46, C 2.46, Ti 2.76, Ti 2.76"], "heights_over_the_clean_slab's_highest_atom_but_H_ang": [2.09], "largest_move_of_a_slab_atom_but_H_ang": 0.15, "bader_charge_e": 0.39, "atoms'_Hirshfeld_moments_muB": [0.3], "moment_of_the_cell_muB": 0.6, "work_function_eV": 4.38}}, "free_atom's_unpaired_electrons": {"r²SCAN+rVV10": 2.0, "RPBE": 2.0, "PBEsol": 2.0}, "clean_slab_in_r²SCAN+rVV10": {"work_function_eV": 4.5}, "other_runs": "Those of the lone adatom, the clean slab and the other references are in this pair's record of two atoms, and each smaller cluster's in its own.", "notes_on_the_results": {"doubts": ["With 5 Sn a learned potential gave a lower structure that came too near its periodic image, such as an endless chain, so a larger cell may hold a lower and longer shape.", "The program questioned the state or energy of the free atom in PBEsol (fractionally_occupied_shell)."]}, "run_times": ["relaxations with a learned potential, and not DFT, 5 runs (109 atoms): 1 to 18 s each on one shared H100.", "search for a cluster's structures on the learned potential PET-MAD-S v1.6.0 (109 atoms): 407 s on 8 vCPUs (AMD EPYC).", "search for a cluster's structures on the learned potential PET-OMat-S v1.0.0 (109 atoms): 234 s on 8 vCPUs (Intel Xeon).", "r²SCAN+rVV10 points of a first look at a cluster, in the DFT code, 8 runs (109 atoms): 10 to 19 s each on one H100.", "r²SCAN+rVV10 points of a first look at a cluster (first steps chosen on PET-MAD-S v1.6.0, corrected to them), in the DFT code, 2 runs (109 atoms): 18 to 23 s each on one H100.", "r²SCAN+rVV10 points of a first look at a cluster (first steps chosen on PET-OMat-S v1.0.0, corrected to them), in the DFT code, 4 runs (109 atoms): 15 to 22 s each on one H100.", "r²SCAN+rVV10 points that relax a cluster, with the search for lower states (first steps chosen on PET-MAD-S v1.6.0, corrected to them), in the DFT code (109 atoms): 40 s on one H100.", "r²SCAN+rVV10 points that relax a cluster, with the search for lower states (first steps chosen on PET-OMat-S v1.0.0, corrected to them), in the DFT code (109 atoms): 37 s on one H100.", "RPBE points that relax a cluster, with the search for lower states (first steps chosen on PET-MAD-S v1.6.0, corrected to them), in the DFT code (109 atoms): 36 s on one H100.", "PBEsol points that relax a cluster, with the search for lower states (first steps chosen on PET-MAD-S v1.6.0, corrected to them), in the DFT code (109 atoms): 33 s on one H100.", "r²SCAN+rVV10 single points of a cluster lifted off its slab, with the search for lower states, in the DFT code, 2 runs (5 atoms): 12 to 16 s each on one H100.", "RPBE points that relax a cluster, with the search for lower states (first steps chosen on PET-OMat-S v1.0.0, corrected to them), in the DFT code (109 atoms): 27 s on one H100.", "PBEsol points that relax a cluster, with the search for lower states (first steps chosen on PET-OMat-S v1.0.0, corrected to them), in the DFT code (109 atoms): 27 s on one H100."]}